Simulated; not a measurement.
{"formula": "Cs2TlLuF6", "space_group": "Fm-3m", "property": "electric field gradients and quadrupole couplings", "method": {"name": "r²SCAN", "program": "dft", "known_error": "In our tests on 74 crystals, 83 quadrupole couplings of various elements lay typically 10% from the measured ones, and within 25% four times in five, though small ones can be far off."}, "notes": ["The gradients are for atoms at rest. Vzz is the tensor's principal value of largest size.", "Spin–orbit coupling is left out, which can move the gradients at and beside Tl and Lu. In our tests it moved some heavy elements' by next to nothing, and Bi's in Bi₂Se₃ by over half.", "The remaining notes are on the crystal's structure and ground state.", "Without spin–orbit coupling, the gap in r²SCAN of a halide of Tl or Pb is typically about 10% too narrow.", "With spin–orbit coupling a gap in r²SCAN is usually too narrow, so it needn't be nearer the real one than the gap without."], "structure": {"cell": {"a": 9.57}, "sites": [["Cs", "8c", 0.25, 0.25, 0.25], ["Tl", "4a", 0, 0, 0], ["Lu", "4b", 0.5, 0.5, 0.5], ["F", "24e", 0.278, 0, 0]], "relaxed_in": "r²SCAN", "starting_structure": "a guess, made by putting other elements into another crystal's structure, and relaxing or resizing it with learned potentials"}, "values": {"sites": {"Cs": {"Vzz_1e21_V_per_m2": 0.0}, "Tl": {"Vzz_1e21_V_per_m2": 0.0}, "Lu": {"Vzz_1e21_V_per_m2": 0.0}, "F": {"Vzz_1e21_V_per_m2": 1.39, "asymmetry": 0.0, "Vzz_axis": "along ⟨100⟩ (towards a neighbouring Lu)"}}}, "ground_state": {"method": "r²SCAN", "program": "dft", "energy_above_hull_meV_per_atom": 8, "magnetic_order": "none"}, "notes_on_the_results": {"notes": ["Among the atoms of F, Vzz lies along 3 different directions.", "By Löwdin's projections, F's p orbital along the axis of Vzz holds 1.85 electrons, and the two across it 1.88 each on average. These counts move charge from anions to cations, so they compare only between sites with like neighbours, and to about 0.03 electron. In our tests an imbalance of under 0.2 electron followed the gradient poorly."]}, "run_times": {"this_property": ["r²SCAN single point with electric field gradients (10 atoms, 6×6×6 k-mesh): 11 s on 4 vCPUs (Intel Xeon).", "r²SCAN single point (10 atoms, 6×6×6 k-mesh): 12 s on 4 vCPUs (Intel Xeon).", "Together these used 92 vCPU-seconds."]}}